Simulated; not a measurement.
{"property": "local vibrational modes of a defect", "host": "α-quartz SiO₂", "formula": "SiO2", "defect": "As on a site of Si paired with N on a site of O", "symbol": "As_Si–N_O", "charge": "+1", "space_group_of_the_host": "P3_221", "series": ["Local modes of N on a site of O paired with another defect, in α-quartz SiO₂", "Local modes of As_Si–N_O in α-quartz SiO₂, by charge", "Local modes of As_Si–N_O(+1) across hosts"], "method": "Every value is calculated by DFT, and not measured, in the plane-wave PAW program VASP 6.6.1, and is in the meta-GGA r²SCAN unless it's under another method's name. The cell has 72 sites, on the lattice of r²SCAN in our DFT code, with one mean-value k-point, a cutoff of 500 eV and the PAW files As_GW, N_GW_new, O_GW_new and Si. Its charge has a uniform background, and its forces no correction for that. Each run began with a rough one in PBEsol, from neutral atoms, whose mismatch in charge can set off a BRMIX warning there. The form and spin that it starts from were the lowest at this charge in HSE06, in a search of many sites, shapes and spins in our DFT code, on an earlier build, in which this charge is stable for some Fermi levels. That leaves out states whose carrier spreads into the host's bands. Such a search misses a lower form in about 4% of cases. r²SCAN relaxed that start, and moved the light atom (N#1) by ±0.02 Å along three axes. The other force constants began as the perfect supercell's in r²SCAN, with guessed springs for new bonds. Those that a local mode needs were then calculated, by further moves along it, until at least 95% of it lay along calculated moves. That analysis is by our own code. To compare methods, the screened hybrid HSE06 and the GGAs PBEsol and RPBE were each set to relax the defect in that cell, and to move it there along the highest of those modes, up to three (only the highest of a degenerate set), allowing for a small change in their shape. All keep that one lattice. Each method's own would change its values. There is no dispersion term, spin–orbit coupling, temperature or zero-point expansion of the lattice.", "lab_check": "For modes of heavier atoms, r²SCAN passed a check against 45 measured lines in semiconductors, with none in an oxide. It found no mode for one. Its harmonic values of the rest were 2.0% off on average and 9% at worst, and its changes between defects in one host were 8% off, with the right sign in 269 of the 270 that were over 3%. HSE06 was about 2% off, and PBEsol and RPBE 3 to 4% too low. Over both H and heavier atoms, 45 isotope shifts were 4.6% off. Most of the measured lines were read in abstracts, reviews and tables, and no mode in a gap of the host's bands was among them.", "known_error": "In 95 defects in oxides, nitrides and other crystals with wide gaps, a cell of about twice this size changed local modes by 0.5% on average and 2.6% at most, but for one that relaxed otherwise. A 2×2×2 k-mesh changed those of about 120 defects by 0.2% on average and 3% at most. Harder PAW files at 950 eV changed 115 defects' modes by 0.5% on average and 7% at most. Moving every atom changed three defects' by at most 0.2%. A mode near a band's edge can count as local in one cell and not in another, and one can be missed if it's weakly localised, above all in a gap, or if it lies mostly on a displaced neighbour. Under 1,000 cm⁻¹ HSE06's values, which come from its forces, are now and then rough. ", "definitions": "A local mode here lies outside the perfect crystal's phonon bands (over 1% above their top, or in a gap and 2.5% clear of them), and has at least 30% of its kinetic energy on the light atoms and their neighbours. The defect's other atoms may have modes of their own, which are given apart, and only where they were calculated and lie over 2% above the bands. The point group is that of the atoms within about 3 Å of the defect, to 0.05 Å. Modes that it makes degenerate are given as one, at their mean, since the cell's shape and its k-points can split them, and can lower the point group too. Wavenumbers are harmonic unless they're called anharmonic, and are for each element's commonest isotope. Whether a mode shows in infrared absorption or Raman scattering isn't calculated. A light atom's force constants and own wavenumbers are with every other atom held, along its three principal axes, and aren't lines of a spectrum. Its quartiles are those of the wavenumbers among which its kinetic energy along that axis is shared once all atoms move. Inside the host's bands these are rough, since they rest mostly on the perfect crystal's force constants, and are no sharp lines. A small v is a vacancy.", "structure_in_r²SCAN": {"shape": "One As lies on a 4-fold site of Si, with 3 O at 1.69 Å and 1 N at 1.76 Å. One N lies on a 2-fold site of O, with 1 As at 1.76 Å and 1 Si at 1.76 Å. Those two atoms are 1.76 Å apart.", "point_group": "C1", "atoms_Å": {"N#1": "0.000 0.000 0.000", "Si#2": "1.177 -1.194 -0.545", "As#3": "0.133 1.183 1.302"}, "largest_force_left_eV/Å": 0.005}, "electrons_in_r²SCAN": {"net_spin_μB": 1, "moments_in_the_atoms'_spheres_μB": {"N#1": 0.62}, "least_gap_within_one_spin_at_the_k_point_eV": 1.6, "energies_of_other_net_spins_above_it_unrelaxed_eV": {"3 μB": 5.42}}, "top_of_the_host's_phonon_bands_in_r²SCAN": "1226 cm⁻¹, from the force constants of a perfect cell of 144 sites. Those lack the long-range field of the longest longitudinal optical waves, which may lie higher, or in a gap. Without that field a gap among the optical bands can also close, and a mode in it then isn't listed.", "local_modes": [{"r²SCAN_wavenumber_cm⁻¹": 943, "degeneracy": 1, "lies": "in the gap between the host's phonon bands, from 861 to 1062 cm⁻¹", "motion": "N#1 moves to and fro between Si#2 and As#3, lengthening one distance as it shortens the other: an asymmetric stretch.", "shares_of_its_kinetic_energy": {"N#1": 0.75, "Si#2": 0.1, "As#3": 0.06}, "moves_for_a_longest_of_1": {"N#1": "-0.29 0.76 0.58", "Si#2": "0.15 -0.19 -0.07", "As#3": "0.01 -0.09 -0.08"}, "changes_of_bonds_with_those_moves": {"N#1–Si#2": 1.14, "N#1–As#3": -1.03}, "direction_of_N#1's_move": "54° from the c axis", "isotopes_in_r²SCAN": [{"change": "¹⁵N in place of ¹⁴N at N#1", "wavenumber_cm⁻¹": 919, "shift_cm⁻¹": -24.1}], "by_method_cm⁻¹": {"r²SCAN": 943, "HSE06": 951, "PBEsol": 918, "RPBE": 896}, "methods'_range_as_%_of_their_mean": 6.0}], "light_atoms_in_r²SCAN": [{"atom": "N#1", "neighbours_Å": {"Si#2": 1.763, "As#3": 1.765}, "angle_between_them_°": 129, "principal_axes": [{"axis": "-0.28 0.76 0.59", "force_constant_eV/Å²": 40.7, "own_wavenumber_cm⁻¹": 889, "quartiles_cm⁻¹": [940, 940, 940]}, {"axis": "0.86 -0.08 0.51", "force_constant_eV/Å²": 10.1, "own_wavenumber_cm⁻¹": 444, "quartiles_cm⁻¹": [360, 420, 530]}, {"axis": "-0.43 -0.65 0.63", "force_constant_eV/Å²": 3.82, "own_wavenumber_cm⁻¹": 273, "quartiles_cm⁻¹": [190, 250, 340]}]}], "bonds_by_method_Å": {"N#1–Si#2": {"r²SCAN": 1.763, "HSE06": 1.764, "PBEsol": 1.758, "RPBE": 1.771}}, "host_crystal": {"primitive_cell_Å": ["4.9192 0.0000 0.0000", "-2.4596 4.2602 0.0000", "0.0000 0.0000 5.4160"], "supercell_matrices": {"72 sites": [[-1, -2, -1], [1, 2, -1], [2, 0, -1]]}}, "run_times": ["r²SCAN relaxation, force constants and local modes, in VASP, in the small cell (72 atoms): 1,374 s on 16 vCPUs (AMD EPYC).", "HSE06 relaxation and displacements, in VASP, in the small cell (72 atoms): 1,340 s on 32 vCPUs (Intel Xeon).", "PBEsol relaxation and displacements, in VASP, in the small cell (72 atoms): 417 s on 16 vCPUs (AMD EPYC).", "RPBE relaxation and displacements, in VASP, in the small cell (72 atoms): 637 s on 16 vCPUs (AMD EPYC).", "r²SCAN single point at another spin, in VASP, in the small cell (72 atoms): 157 s on 16 vCPUs (AMD EPYC)."]}